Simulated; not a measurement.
{"formula": "PtSc7Cl12", "space_group": "R-3", "property": "effective masses", "method": {"name": "r²SCAN without spin–orbit coupling or phonons, as the bare bands' conductivity masses, averaged over each edge's carriers at 300 K", "program": "The DFT code and BoltzTraP2 26.3.1"}, "notes": ["A carrier's mass is the harmonic mean over directions.", "The distance to the next band is the least at one k-point, among the states within 0.1 eV of the edge.", "A density-of-states mass is that of one band with both spins which would hold as many carriers.", "The moments are held in their order, which a real crystal may have lost at 300 K. Another order, even of nearly the same energy, can halve or double a heavy mass.", "Coordinates of k are in the reciprocal axes of the conventional cell.", "The remaining notes are on the crystal's structure and ground state.", "r²SCAN can choose the wrong magnetic order, or give one to a crystal that really has none."], "caution": "Some of these results are doubtful; see the notes after them.", "structure": {"cell": {"a": 13.426, "c": 9.17}, "sites": [["Pt", "3a", 0, 0, 0], ["Sc", "3b", 0, 0, 0.5], ["Sc", "18f", 0.045, 0.1713, 0.8418], ["Cl", "18f", 0.0238, 0.5841, 0.6578], ["Cl", "18f", 0.048, 0.175, 0.3373]], "relaxed_in": "r²SCAN", "starting_structure": "a guess, made by putting other elements into another crystal's structure, and relaxing or resizing it with learned potentials"}, "values": {"electron_mass_mₑ": 4.7, "electron_masses_by_direction_mₑ": {"in the ab plane": 6.5, "along c": 3.0}, "electron_density_of_states_mass_mₑ": 4.6, "effective_density_of_conduction_states_at_300_K_per_cm3": 2.5e+20, "conduction_bottom_at": "zone-boundary point k = (0.5, 0.5, 0)", "distance_to_the_next_conduction_band_of_its_spin_eV": 0.0, "distance_to_the_conduction_bottom_of_the_other_spin_eV": 0.11, "hole_mass_mₑ": 16, "hole_masses_by_direction_mₑ": {"in the ab plane": 18, "along c": 13}, "hole_density_of_states_mass_mₑ": 6.0, "effective_density_of_valence_states_at_300_K_per_cm3": 3.7e+20, "valence_top_at": "zone-boundary point k = (0, 1, 0.5)", "distance_to_the_next_valence_band_of_its_spin_eV": 0.25, "distance_to_the_valence_top_of_the_other_spin_eV": 0.31}, "ground_state": {"method": "r²SCAN", "program": "dft", "energy_above_hull_meV_per_atom": 0, "magnetic_order": "ferromagnetic", "kind_of_order_is_decided_in_this_method": false}, "notes_on_the_results": {"notes": ["The gap of these bands, 0.31 eV, is well under HSE06's, 1.19, so their edges may be other states than the real ones, or have other shapes.", "The remaining notes are on the crystal's structure and ground state.", "The magnetic order is undecided, since the lowest states are too close to rank with confidence. The spins lie 8.3 Å or more apart and hardly couple, so they would be paramagnetic at all but the lowest temperatures.", "Without a U, the gap in r²SCAN of a compound with moments on an open d shell can be several times too narrow."], "on_the_method": {"known_error": "We have no test on magnets or on bands as narrow as its electrons' and holes', whose masses depend strongly on the functional, and whose real carriers often hop as small polarons."}}, "run_times": {"this_property": ["r²SCAN single point with band energies, 5 runs (20 atoms, 128 k-points, spin-polarised): from 25 s (bands at 189 k-points) to 1.7 min (bands at 320 k-points) on 16 vCPUs, summing to 4.5 min.", "BoltzTraP2, band interpolation and Boltzmann transport (20 atoms, 11 bands, 318 irreducible k-points): 5 s on 4 vCPUs (AMD EPYC).", "Together these used 72 vCPU-minutes."]}}